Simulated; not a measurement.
{"subject": "Diffusion of C along the Σ9 (221)[1-10] symmetric tilt boundary of Rh (fcc)", "series": ["Solutes and the host's own atoms diffusing along the Σ9 (221)[1-10] symmetric tilt boundary of Rh (fcc), in which the moving element changes", "Diffusion of C along grain boundaries of Rh (fcc), in which the boundary changes", "Diffusion of C along the Σ9 (221)[1-10] symmetric tilt boundary of metals, in which the host changes"], "method": "Plane-wave PAW r²SCAN, at a cutoff of 450 eV, with no spin–orbit coupling, zero-point energy, tunnelling or entropy. The periodic cell has 152 sites and one defect, 9.7 Å from its images. Its size is fixed, as are the atoms at its second boundary, 12.3 Å away. The perfect crystal's cell has 108 sites, and meshes that are about as dense. A learned potential proposed the defect's forms and the hops between them, some of several atoms at once, within about 4.5 Å of the boundary. An optimiser of ours then relaxed on r²SCAN's forces the forms that might be lowest, and the forms and saddles of the lowest routes, aiming at 0.03 eV/Å, on 4 k-points and with a Gaussian smearing of 0.25 eV. Those runs had no spin. Hops in which atoms pass from site to site in a ring round the cell were left out. Each relaxed hop was traced from end to end, in steps that move no atom by more than about 1 Å, so a short one may have no points but its ends and its top. No frequencies were calculated. Each energy is a single point on 28 k-points, with a search for lower electronic states, extrapolated from a smearing of 0.15 eV. There the program solves a few k-points and interpolates to the rest, and the search's trials take a coarser mesh. The other methods are such single points on r²SCAN's deciding structures, on 28 k-points, scaled to their own volume of Rh: PBEsol (390 eV, lengths × 0.9943) and RPBE (390 eV, lengths × 1.0142). Lengths, charges and moments are r²SCAN's. A route is a chain of hops that carries C on without end, at least partly along the named direction, and its migration barrier is its highest point over that defect's lowest form. Each activation energy counts from the lowest state in its own cell, so where the boundary binds the mover it can have a higher one than the crystal and still carry more. An activation energy adds the cost of forming that defect from the lowest state of C in the same cell, with the host's atoms taken from or given to the perfect crystal. C was made to travel only as an interstitial.", "known_errors": "In random cases without a gap, a second search, twice as hard and on another potential, changed the easiest direction's value by 0.03 eV on average (2% of the mean value), and by over 0.1 eV in 4 of 32, and the other direction's by 0.02 eV on average (1% of the mean value), and by over 0.1 eV in 3 of 32. In tests, mostly of metals' grain boundaries, a new search in a cell of about twice the area changed the easiest direction's value by 0.15 eV on average (8% of the mean value), and by over 0.1 eV in 7 of 12, and the other direction's by 0.13 eV on average (6% of the mean value), and by over 0.1 eV in 3 of 11. One ordered boundary or interface at 0 K isn't a real one, which is more disordered and has many routes.", "lab_check": "This sort missed its lab check, of activation energies in metals. Differences between guests in one metal were off by 0.41 eV, or 148% of their measured size. Differences between metals' self-diffusion were off by 0.50 eV, or 54% of their measured size. Most guests' measurements are of the triple product, which includes segregation, and were compared with the route's top over the guest in the perfect crystal. The median of three of our higher-energy boundaries stood for a polycrystal. Each was taken in its easiest direction, though a real polycrystal needs the harder ones too.", "clean_boundary": {"method": "r²SCAN", "crystal": "fcc", "sigma": 9, "disorientation_deg": 38.94, "energy_J_m2": 1.179, "excess_volume_A": 0.27, "work_of_separation_J_m2": 3.84, "roomiest_hole_radius_A": 2.08, "roomiest_hole_radius_in_the_bulk_A": 1.9, "repeat_in_coincidence_cells": 1, "found_by": "A search of 1,850 trials on interatomic potentials, ranked by the learned PET-MAD, varied the grains' slide, the boundary's number of atoms and its repeat, at the crystal's composition. r²SCAN relaxed the lowest candidates, and this is the lowest of those that ended soundly, or the simplest that ties with it."}, "in_the_perfect_crystal": [{"defect": "C on a site", "searched": {"PET-MAD": {"starts": 5, "forms": 1}, "r²SCAN": {"forms": 1}}, "forms": [{"form": "A", "C": {"neighbours_A": {"Rh": [1.96, 1.96, 1.96, 1.96, 2.0]}, "next_atom_beyond_those_A": 3.29, "Voronoi_volume_A3": 10.8, "from_the_nearest_Rh_site_A": 1.86, "Bader_charge_e": -0.52}, "over_the_lowest_form_eV": {"r²SCAN": 0.0}}], "lowest_form_over_the_lowest_state_of_C_here_eV": {"r²SCAN": 1.31, "PBEsol": 1.56, "RPBE": 1.27}}, {"defect": "C as an interstitial", "searched": {"PET-MAD": {"starts": 23, "forms": 2, "paths": 8}, "r²SCAN": {"forms": 2, "paths": 1}}, "forms": [{"form": "A", "C": {"neighbours_A": {"Rh": [2.0, 2.0, 2.0, 2.0, 2.0, 2.0]}, "next_atom_beyond_those_A": 3.34, "Voronoi_volume_A3": 8.0, "Bader_charge_e": -0.59}, "over_the_lowest_form_eV": {"r²SCAN": 0.0}}, {"form": "B", "C": {"neighbours_A": {"Rh": [1.86, 1.86, 1.86, 1.86]}, "next_atom_beyond_those_A": 3.18, "Voronoi_volume_A3": 9.7, "Bader_charge_e": -0.39}, "over_the_lowest_form_eV": {"r²SCAN": 1.24}}], "lowest_form_over_the_lowest_state_of_C_here_eV": {"r²SCAN": 0.0, "PBEsol": 0.0, "RPBE": 0.0}, "main_hops": [{"hop": 1, "between_forms": ["A", "B"], "atoms_that_move_A": [["C", 1.64]], "C_at_the_top": {"neighbours_A": {"Rh": [1.82, 1.82, 1.82]}, "next_atom_beyond_those_A": 2.25, "Voronoi_volume_A3": 9.2, "Bader_charge_e": -0.42}, "top_over_its_two_ends_eV": {"r²SCAN": [1.61, 0.37]}, "top_over_the_lowest_form_eV": {"r²SCAN": 1.61}}], "lowest_route_in_any_direction": {"hops_in_a_repeat": 2, "repeat_A": 2.69, "highest_hop": 1, "migration_barrier_eV": {"r²SCAN": 1.61, "PBEsol": 1.82, "RPBE": 1.54}}}], "at_the_boundary": [{"defect": "C on a site", "searched": {"PET-MAD": {"starts": 23, "forms": 11}, "r²SCAN": {"forms": 4}}, "forms": [{"form": "A", "C": {"height_A": 0.03, "neighbours_A": {"Rh": [1.98, 2.05, 2.06, 2.06, 2.07]}, "next_atom_beyond_those_A": 2.93, "Voronoi_volume_A3": 10.3, "from_the_nearest_Rh_site_A": 0.92, "Bader_charge_e": -0.52}, "host_atoms_well_off_their_sites": 1, "over_the_lowest_form_eV": {"r²SCAN": 0.0}}], "lowest_form_over_the_lowest_state_of_C_here_eV": {"r²SCAN": 0.95, "PBEsol": 1.02, "RPBE": 0.91}}, {"defect": "C as an interstitial", "searched": {"PET-MAD": {"starts": 71, "forms": 20, "paths": 178}, "r²SCAN": {"forms": 5, "paths": 7, "further_tops_looked_at": 2}}, "forms": [{"form": "A", "C": {"height_A": 0.96, "neighbours_A": {"Rh": [1.97, 2.0, 2.02, 2.02, 2.02]}, "next_atom_beyond_those_A": 3.07, "Voronoi_volume_A3": 10.3, "Bader_charge_e": -0.5}, "over_the_lowest_form_eV": {"r²SCAN": 0.0}}, {"form": "B", "C": {"height_A": 0.47, "neighbours_A": {"Rh": [2.07, 2.08, 2.08, 2.09, 2.16, 2.16]}, "next_atom_beyond_those_A": 2.82, "Voronoi_volume_A3": 9.5, "Bader_charge_e": -0.59}, "over_the_lowest_form_eV": {"r²SCAN": 0.21}}, {"form": "C", "C": {"height_A": 2.29, "neighbours_A": {"Rh": [2.0, 2.0, 2.01, 2.02, 2.02, 2.03]}, "next_atom_beyond_those_A": 3.24, "Voronoi_volume_A3": 8.2, "Bader_charge_e": -0.57}, "over_the_lowest_form_eV": {"r²SCAN": 0.43}}, {"form": "D", "C": {"height_A": 1.96, "neighbours_A": {"Rh": [1.87, 1.91, 1.91, 1.92]}, "next_atom_beyond_those_A": 2.65, "Voronoi_volume_A3": 9.9, "Bader_charge_e": -0.42}, "over_the_lowest_form_eV": {"r²SCAN": 1.01}}, {"form": "E", "C": {"height_A": 1.02, "neighbours_A": {"Rh": [1.82, 1.84, 1.84, 1.91]}, "next_atom_beyond_those_A": 2.78, "Voronoi_volume_A3": 9.8, "Bader_charge_e": -0.43}, "over_the_lowest_form_eV": {"r²SCAN": 1.6}}], "lowest_form_over_the_lowest_state_of_C_here_eV": {"r²SCAN": 0.0, "PBEsol": 0.0, "RPBE": 0.0}, "main_hops": [{"hop": 1, "between_forms": ["A", "B"], "atoms_that_move_A": [["C", 1.53]], "C_at_the_top": {"height_A": 0.64, "neighbours_A": {"Rh": [1.94, 1.95, 1.98, 2.28, 2.33]}, "next_atom_beyond_those_A": 2.73, "Voronoi_volume_A3": 10.3, "Bader_charge_e": -0.5}, "top_over_its_two_ends_eV": {"r²SCAN": [0.47, 0.27]}, "top_over_the_lowest_form_eV": {"r²SCAN": 0.47}}, {"hop": 2, "between_forms": ["D", "C"], "atoms_that_move_A": [["C", 1.67]], "C_at_the_top": {"height_A": 1.93, "neighbours_A": {"Rh": [1.86, 1.88, 1.89]}, "next_atom_beyond_those_A": 2.32, "Voronoi_volume_A3": 9.5, "Bader_charge_e": -0.46}, "top_over_its_two_ends_eV": {"r²SCAN": [0.29, 0.87]}, "top_over_the_lowest_form_eV": {"r²SCAN": 1.3}}, {"hop": 3, "between_forms": ["E", "D"], "atoms_that_move_A": [["C", 1.02]], "C_at_the_top": {"height_A": 1.02, "neighbours_A": {"Rh": [1.82, 1.84, 1.84, 1.91]}, "next_atom_beyond_those_A": 2.78, "Voronoi_volume_A3": 9.8, "Bader_charge_e": -0.43}, "top": "Its higher end, as no barrier was found between the two.", "top_over_its_two_ends_eV": {"r²SCAN": [0.0, 0.59]}, "top_over_the_lowest_form_eV": {"r²SCAN": 1.6}}, {"hop": 4, "between_forms": ["B", "C"], "atoms_that_move_A": [["C", 2.93]], "C_at_the_top": {"height_A": 1.29, "neighbours_A": {"Rh": [1.84, 1.88, 1.89]}, "next_atom_beyond_those_A": 2.45, "Voronoi_volume_A3": 9.7, "Bader_charge_e": -0.44}, "top_over_its_two_ends_eV": {"r²SCAN": [1.44, 1.21]}, "top_over_the_lowest_form_eV": {"r²SCAN": 1.65}}, {"hop": 5, "between_forms": ["B", "E"], "atoms_that_move_A": [["C", 1.81]], "C_at_the_top": {"height_A": 0.92, "neighbours_A": {"Rh": [1.82, 1.82, 1.83]}, "next_atom_beyond_those_A": 2.33, "Voronoi_volume_A3": 10.4, "Bader_charge_e": -0.41}, "top_over_its_two_ends_eV": {"r²SCAN": [1.61, 0.22]}, "top_over_the_lowest_form_eV": {"r²SCAN": 1.82}}], "lowest_route_along_[1-10]": {"hops_in_a_repeat": 2, "repeat_A": {"[1-10]": 2.69, "[11-4]": 0.0}, "highest_hop": 1, "migration_barrier_eV": {"r²SCAN": 0.47, "PBEsol": 0.44, "RPBE": 0.46}}, "lowest_route_along_[11-4]": {"hops_in_a_repeat": 8, "repeat_A": {"[1-10]": 2.69, "[11-4]": 8.06}, "highest_hop": 5, "migration_barrier_eV": {"r²SCAN": 1.82, "PBEsol": 2.06, "RPBE": 1.66}}}], "result": {"in the perfect crystal": {"carried_in_r²SCAN_by": "C as an interstitial", "activation_energy_eV": {"r²SCAN": 1.61, "PBEsol": 1.82, "RPBE": 1.54}}, "along [1-10]": {"carried_in_r²SCAN_by": "C as an interstitial", "activation_energy_eV": {"r²SCAN": 0.47, "PBEsol": 0.44, "RPBE": 0.46}}, "along [11-4]": {"carried_in_r²SCAN_by": "C as an interstitial", "activation_energy_eV": {"r²SCAN": 1.82, "PBEsol": 2.06, "RPBE": 1.66}}, "segregation_energy_eV_negative_if_bound": {"r²SCAN": -0.65, "PBEsol": -0.65, "RPBE": -0.49}, "easiest_top_over_the_lowest_state_in_the_perfect_crystal_eV": {"r²SCAN": -0.17, "PBEsol": -0.21, "RPBE": -0.03}, "easiest_direction_less_the_perfect_crystal_eV": {"r²SCAN": -1.14, "PBEsol": -1.38, "RPBE": -1.08}, "agreement": "The methods agree on the sign. In r²SCAN, PBEsol and RPBE the activation energy is lower along the boundary. They span 0.30 eV, or 22% of the largest.", "with_the_segregation_energy_counted": {"about": "That difference plus the segregation energy is the change in the activation energy of the flux of C, while it's dilute and in equilibrium with the perfect crystal. A strongly bound one soon fills its sites, and then gains less.", "easiest_direction_less_the_perfect_crystal_eV": {"r²SCAN": -1.78, "PBEsol": -2.03, "RPBE": -1.57}, "agreement": "The methods agree on the sign. In r²SCAN, PBEsol and RPBE that flux has a lower activation energy along the boundary. They span 0.46 eV, or 23% of the largest."}, "log10_rates": {"about": "The common logarithm of (kT/h) exp(−E/kT), per second, with that activation energy as E. The prefactor is assumed, and entropies and correlation are left out, so it may be off by a few powers of ten.", "at_100_C": {"easiest direction": {"r²SCAN": 6.5, "PBEsol": 6.9, "RPBE": 6.7, "spread": 0.4}, "perfect crystal": {"r²SCAN": -8.9, "PBEsol": -11.7, "RPBE": -7.9, "spread": 3.8}}, "at_400_C": {"easiest direction": {"r²SCAN": 9.6, "PBEsol": 9.9, "RPBE": 9.7, "spread": 0.3}, "perfect crystal": {"r²SCAN": 1.1, "PBEsol": -0.5, "RPBE": 1.6, "spread": 2.1}}}}, "structures": {"of": "C as an interstitial, at the boundary, relaxed in r²SCAN", "cell_A": [[5.3749, 8.0623, 0.0], [-5.3749, 8.0623, 0.0], [0.0, 0.0, 24.6096]], "boundary_at_z_A": 12.3, "symbols": "Rh Rh Rh Rh Rh Rh Rh Rh Rh Rh Rh Rh Rh Rh Rh Rh Rh Rh Rh Rh Rh Rh Rh Rh Rh Rh Rh Rh Rh Rh Rh Rh Rh Rh Rh Rh Rh Rh Rh Rh Rh Rh Rh Rh Rh Rh Rh Rh Rh Rh Rh Rh Rh Rh Rh Rh Rh Rh Rh Rh Rh Rh Rh Rh Rh Rh Rh Rh Rh Rh Rh Rh Rh Rh Rh Rh Rh Rh Rh Rh Rh Rh Rh Rh Rh Rh Rh Rh Rh Rh Rh Rh Rh Rh Rh Rh Rh Rh Rh Rh Rh Rh Rh Rh Rh Rh Rh Rh Rh Rh Rh Rh Rh Rh Rh Rh Rh Rh Rh Rh Rh Rh Rh Rh Rh Rh Rh Rh Rh Rh Rh Rh Rh Rh Rh Rh Rh Rh Rh Rh Rh Rh Rh Rh Rh Rh Rh Rh Rh Rh Rh Rh C", "lowest_form_A": [[-2.02, 10.11, 0.55], [-0.67, 12.27, 1.1], [-2.02, 14.61, 1.68], [-0.67, 10.58, 22.92], [-2.02, 8.24, 23.51], [-0.67, 14.14, 24.06], [0.67, 2.05, 0.55], [2.02, 4.21, 1.1], [0.67, 6.54, 1.68], [2.02, 2.51, 22.92], [0.67, 0.18, 23.51], [2.02, 6.08, 24.06], [0.67, 10.11, 0.55], [2.02, 12.27, 1.1], [0.67, 14.61, 1.68], [2.02, 10.58, 22.92], [0.67, 8.24, 23.51], [2.02, 14.14, 24.06], [3.36, 10.11, 0.55], [4.7, 12.27, 1.1], [3.36, 14.61, 1.68], [4.7, 10.58, 22.92], [3.36, 8.24, 23.51], [4.7, 14.14, 24.06], [-0.67, 8.73, 2.36], [-2.02, 10.98, 3.01], [-0.67, 13.23, 3.6], [-2.02, 15.46, 4.24], [-0.67, 9.64, 4.89], [-2.02, 11.89, 5.51], [-0.67, 14.12, 6.14], [-2.02, 8.28, 6.77], [-0.67, 10.53, 7.39], [-2.01, 12.78, 8.04], [-0.67, 15.01, 8.68], [-2.02, 9.19, 9.28], [-0.67, 11.44, 9.92], [-2.02, 13.63, 10.59], [-0.68, 15.96, 11.2], [-1.99, 10.1, 11.74], [-0.69, 14.03, 12.82], [-2.02, 11.91, 13.43], [-0.65, 9.58, 13.98], [-2.02, 15.44, 14.66], [-0.67, 13.2, 15.33], [-2.01, 10.95, 15.94], [-0.68, 8.72, 16.55], [-2.02, 14.55, 17.22], [-0.67, 12.29, 17.84], [-2.01, 10.07, 18.47], [-0.67, 15.92, 19.1], [-2.02, 13.66, 19.71], [-0.67, 11.41, 20.37], [-2.02, 9.19, 21.0], [-0.67, 15.01, 21.6], [-2.02, 12.76, 22.25], [2.02, 0.67, 2.36], [0.67, 2.92, 3.01], [2.02, 5.17, 3.6], [0.67, 7.39, 4.24], [2.02, 1.57, 4.9], [0.67, 3.83, 5.51], [2.02, 6.05, 6.14], [0.67, 0.21, 6.77], [2.02, 2.47, 7.39], [0.67, 4.72, 8.04], [2.02, 6.94, 8.68], [0.67, 1.12, 9.28], [2.02, 3.38, 9.92], [0.68, 5.57, 10.59], [2.02, 7.89, 11.2], [0.64, 2.04, 11.74], [2.01, 6.0, 12.84], [0.67, 3.84, 13.43], [2.01, 1.58, 14.01], [0.68, 7.38, 14.66], [2.02, 5.14, 15.33], [0.66, 2.89, 15.94], [2.01, 0.67, 16.6], [0.67, 6.49, 17.22], [2.01, 4.23, 17.83], [0.67, 2.01, 18.47], [2.02, 7.85, 19.1], [0.67, 5.59, 19.71], [2.01, 3.36, 20.37], [0.67, 1.13, 21.0], [2.01, 6.95, 21.6], [0.67, 4.7, 22.25], [2.02, 8.73, 2.36], [0.67, 10.98, 3.01], [2.02, 13.23, 3.61], [0.67, 15.46, 4.24], [2.01, 9.64, 4.89], [0.67, 11.89, 5.51], [2.02, 14.11, 6.13], [0.67, 8.28, 6.77], [2.02, 10.53, 7.39], [0.67, 12.78, 8.04], [2.02, 15.01, 8.67], [0.67, 9.18, 9.28], [2.02, 11.44, 9.93], [0.66, 13.64, 10.58], [2.02, 15.97, 11.24], [0.68, 10.06, 11.74], [2.01, 13.94, 12.79], [0.65, 11.88, 13.45], [2.01, 9.56, 13.98], [0.63, 15.43, 14.66], [2.01, 13.16, 15.35], [0.67, 10.94, 15.94], [2.02, 8.72, 16.55], [0.68, 14.54, 17.23], [2.01, 12.28, 17.84], [0.67, 10.06, 18.46], [2.02, 15.91, 19.1], [0.67, 13.65, 19.72], [2.01, 11.41, 20.37], [0.67, 9.19, 21.0], [2.01, 15.01, 21.6], [0.67, 12.76, 22.25], [4.7, 8.73, 2.36], [3.36, 10.98, 3.01], [4.7, 13.23, 3.6], [3.36, 15.46, 4.24], [4.7, 9.64, 4.89], [3.36, 11.89, 5.51], [4.7, 14.12, 6.14], [3.36, 8.28, 6.77], [4.7, 10.54, 7.39], [3.36, 12.78, 8.04], [4.7, 15.01, 8.68], [3.36, 9.18, 9.28], [4.7, 11.44, 9.92], [3.37, 13.63, 10.58], [4.71, 15.96, 11.2], [3.35, 10.06, 11.74], [4.72, 14.03, 12.82], [3.38, 11.88, 13.45], [4.67, 9.58, 13.98], [3.4, 15.43, 14.66], [4.7, 13.2, 15.33], [3.36, 10.94, 15.94], [4.71, 8.72, 16.55], [3.35, 14.54, 17.23], [4.7, 12.3, 17.84], [3.36, 10.06, 18.46], [4.7, 15.92, 19.1], [3.36, 13.65, 19.72], [4.7, 11.41, 20.37], [3.36, 9.19, 21.0], [4.7, 15.01, 21.6], [3.36, 12.76, 22.25], [-3.36, 7.82, 13.26]], "top_of_the_easiest_route_A": [[-2.02, 10.11, 0.55], [-0.67, 12.27, 1.1], [-2.02, 14.61, 1.68], [-0.67, 10.58, 22.92], [-2.02, 8.24, 23.51], [-0.67, 14.14, 24.06], [0.67, 2.05, 0.55], [2.02, 4.21, 1.1], [0.67, 6.54, 1.68], [2.02, 2.51, 22.92], [0.67, 0.18, 23.51], [2.02, 6.08, 24.06], [0.67, 10.11, 0.55], [2.02, 12.27, 1.1], [0.67, 14.61, 1.68], [2.02, 10.58, 22.92], [0.67, 8.24, 23.51], [2.02, 14.14, 24.06], [3.36, 10.11, 0.55], [4.7, 12.27, 1.1], [3.36, 14.61, 1.68], [4.7, 10.58, 22.92], [3.36, 8.24, 23.51], [4.7, 14.14, 24.06], [-0.67, 8.73, 2.36], [-2.02, 10.98, 3.01], [-0.67, 13.23, 3.6], [-2.02, 15.45, 4.24], [-0.67, 9.63, 4.89], [-2.01, 11.88, 5.51], [-0.67, 14.1, 6.14], [-2.02, 8.26, 6.77], [-0.67, 10.52, 7.39], [-2.01, 12.76, 8.05], [-0.67, 14.99, 8.68], [-2.01, 9.17, 9.26], [-0.67, 11.42, 9.94], [-2.01, 13.61, 10.61], [-0.68, 15.95, 11.19], [-2.0, 10.05, 11.77], [-0.67, 14.08, 12.85], [-2.01, 11.94, 13.41], [-0.63, 9.63, 14.02], [-2.02, 15.46, 14.67], [-0.67, 13.21, 15.32], [-2.02, 10.97, 15.94], [-0.68, 8.73, 16.55], [-2.02, 14.56, 17.22], [-0.67, 12.3, 17.84], [-2.02, 10.08, 18.47], [-0.68, 15.92, 19.1], [-2.02, 13.66, 19.71], [-0.67, 11.42, 20.37], [-2.02, 9.2, 21.0], [-0.67, 15.01, 21.6], [-2.02, 12.76, 22.25], [2.02, 0.67, 2.36], [0.67, 2.92, 3.01], [2.02, 5.16, 3.61], [0.67, 7.39, 4.24], [2.02, 1.56, 4.89], [0.67, 3.82, 5.51], [2.02, 6.04, 6.15], [0.67, 0.2, 6.77], [2.02, 2.46, 7.39], [0.68, 4.7, 8.05], [2.02, 6.92, 8.69], [0.67, 1.11, 9.27], [2.02, 3.35, 9.93], [0.68, 5.54, 10.6], [2.02, 7.88, 11.19], [0.64, 2.0, 11.74], [2.02, 6.02, 12.84], [0.68, 3.85, 13.42], [1.99, 1.58, 14.02], [0.7, 7.4, 14.67], [2.02, 5.14, 15.32], [0.65, 2.91, 15.95], [2.01, 0.68, 16.59], [0.67, 6.5, 17.22], [2.01, 4.24, 17.83], [0.67, 2.02, 18.46], [2.01, 7.86, 19.1], [0.67, 5.6, 19.71], [2.01, 3.36, 20.37], [0.67, 1.14, 21.0], [2.01, 6.95, 21.6], [0.67, 4.7, 22.25], [2.02, 8.73, 2.36], [0.67, 10.98, 3.01], [2.02, 13.23, 3.6], [0.67, 15.45, 4.24], [2.02, 9.63, 4.89], [0.67, 11.88, 5.51], [2.01, 14.1, 6.12], [0.67, 8.26, 6.78], [2.02, 10.52, 7.39], [0.67, 12.76, 8.05], [2.02, 14.98, 8.65], [0.67, 9.17, 9.28], [2.02, 11.42, 9.93], [0.68, 13.61, 10.61], [2.0, 15.93, 11.14], [0.68, 10.04, 11.75], [2.01, 14.05, 12.85], [0.67, 11.92, 13.42], [2.02, 9.59, 13.99], [0.64, 15.44, 14.7], [2.02, 13.2, 15.34], [0.67, 10.97, 15.93], [2.02, 8.74, 16.56], [0.67, 14.56, 17.22], [2.01, 12.3, 17.84], [0.67, 10.08, 18.46], [2.02, 15.92, 19.1], [0.67, 13.66, 19.72], [2.01, 11.42, 20.37], [0.67, 9.2, 21.0], [2.01, 15.02, 21.6], [0.67, 12.76, 22.25], [4.7, 8.73, 2.36], [3.36, 10.98, 3.01], [4.7, 13.23, 3.6], [3.36, 15.45, 4.24], [4.7, 9.63, 4.89], [3.36, 11.88, 5.51], [4.7, 14.1, 6.14], [3.36, 8.26, 6.78], [4.7, 10.52, 7.38], [3.36, 12.76, 8.05], [4.71, 14.98, 8.68], [3.36, 9.17, 9.28], [4.7, 11.42, 9.92], [3.36, 13.6, 10.6], [4.73, 15.92, 11.18], [3.36, 10.05, 11.75], [4.73, 14.04, 12.83], [3.36, 11.91, 13.42], [4.69, 9.59, 14.0], [3.39, 15.48, 14.62], [4.7, 13.22, 15.33], [3.36, 10.97, 15.93], [4.7, 8.74, 16.56], [3.35, 14.56, 17.23], [4.69, 12.31, 17.85], [3.36, 10.08, 18.46], [4.7, 15.92, 19.1], [3.36, 13.66, 19.73], [4.7, 11.42, 20.37], [3.36, 9.2, 21.0], [4.7, 15.02, 21.6], [3.36, 12.76, 22.25], [-2.71, 8.16, 12.94]]}, "run_times": ["search for forms and paths on the learned potential PET-MAD, 13 runs (108 to 153 atoms): 1 to 370 s each on 8 vCPUs (AMD EPYC, AMD EPYC 9755, Intel Xeon).", "search for forms and paths on the learned potential PET-MAD, 2 runs (152 to 153 atoms): 20 to 3,815 s each on 16 vCPUs (AMD EPYC, AMD EPYC 9755).", "r²SCAN relaxations of forms, paths and saddles in the DFT code, 19 runs (108 to 153 atoms): 269 to 3,161 s each on 8 vCPUs (AMD EPYC, Intel Xeon).", "force constants on the learned potential PET-MAD, from which DFT's optimiser starts (152 atoms): 71 s on 8 vCPUs (AMD EPYC 9755).", "r²SCAN relaxations of forms, paths and saddles in the DFT code (152 atoms): 14 s on one H100.", "r²SCAN single point, with a search for lower electronic states, in the DFT code, 10 runs (152 to 153 atoms): 55 to 73 s each on one H100.", "PBEsol stresses of the perfect crystal, for its lattice, in the DFT code (1 atoms): 6 s on 16 vCPUs (AMD EPYC).", "PBEsol single point, with a search for lower electronic states, in the DFT code, 5 runs (152 to 153 atoms): 24 to 28 s each on one H100.", "RPBE stresses of the perfect crystal, for its lattice, in the DFT code (1 atoms): 5 s on 16 vCPUs (AMD EPYC).", "RPBE single point, with a search for lower electronic states, in the DFT code, 5 runs (152 to 153 atoms): 26 to 29 s each on one H100.", "r²SCAN single point, with a search for lower electronic states, in the DFT code, 2 runs (108 to 152 atoms): 39 to 58 s each on one H200.", "r²SCAN single point, with a search for lower electronic states, in the DFT code, 4 runs (108 to 109 atoms): 342 to 767 s each on 16 vCPUs (AMD EPYC, Intel Xeon, Intel Xeon Platinum 8375C).", "PBEsol single point, with a search for lower electronic states, in the DFT code, 3 runs (108 to 109 atoms): 207 to 558 s each on 16 vCPUs (AMD EPYC 9755, Intel Xeon, Intel Xeon 6975P-C).", "RPBE single point, with a search for lower electronic states, in the DFT code, 3 runs (108 to 109 atoms): 138 to 260 s each on 16 vCPUs (AMD EPYC, AMD EPYC 9R45).", "PBEsol single point, with a search for lower electronic states, in the DFT code (108 atoms): 25 s on one H200.", "RPBE single point, with a search for lower electronic states, in the DFT code (108 atoms): 25 s on one H200."]}